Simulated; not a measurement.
{"formula": "Mg6ZrO8", "space_group": "Fm-3m", "property": "Bader charges", "method": {"name": "r²SCAN, with Bader's analysis of the density", "program": "our DFT code", "known_error": "In our tests on over 100 crystals, our DFT code's and VASP's mean charges of an element differed by 0.01 e in the median, and by about 0.3 e at most, in perchlorates, where our DFT code's match a calculation with all the electrons."}, "notes": ["Sites are numbered by element in the order of the structure's list, and are given only where an element's atoms differ by 0.05 e or more.", "A Bader charge is not an oxidation state: in a salt it's usually smaller, and in an alloy it also counts how the atoms share the space.", "Our own script averages the atoms' charges, and gives any maximum of the density on a bond between two like atoms of a non-metal or metalloid to those atoms.", "The remaining notes are on the crystal's structure and ground state.", "The gap in r²SCAN is typically 20 to 30% too narrow, by our tests."], "structure": {"cell": {"a": 8.577}, "sites": [["Mg", "24d", 0, 0.25, 0.25], ["Zr", "4a", 0, 0, 0], ["O", "8c", 0.25, 0.25, 0.25], ["O", "24e", 0.2404, 0, 0]], "relaxed_in": "r²SCAN", "starting_structure": "a guess, made by putting other elements into a structure that a learned potential had relaxed, and scaling its cell"}, "values": {"mean_charges_e": {"Mg": 1.75, "Zr": 2.54, "O": -1.63}, "charges_of_unlike_sites_e": {"O1": -1.74, "O2": -1.59}, "mean_basin_volumes_Å3": {"Mg": 4.7, "Zr": 9.2, "O": 15.1}}, "ground_state": {"method": "r²SCAN", "program": "our DFT code", "energy_above_hull_meV_per_atom": 139, "magnetic_order": "none"}, "run_times": {"this_property": ["Our DFT code, r²SCAN single point with Bader charges (15 atoms, 6×6×6 k-mesh): 7 s on 4 vCPUs (AMD EPYC)."]}}